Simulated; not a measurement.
{"formula": "La3Tc2O10", "space_group": "C2/m", "property": "altermagnetism and spin splitting", "method": {"name": "r²SCAN", "program": "dft", "known_error": "Its classing of a given order agreed with a second analysis for all 137 antiferromagnets in our tests, so it is as sure as the calculated order and structure."}, "notes": ["The remaining notes are on the crystal's structure and ground state.", "r²SCAN can choose the wrong magnetic order, or give one to a crystal that really has none."], "caution": "The crystal's structure or ground state is in some doubt; see the notes after the results.", "structure": {"cell": {"a": 7.859, "b": 7.801, "c": 7.14, "beta": 114.8}, "sites": [["La", "2a", 0, 0, 0], ["La", "4h", 0, 0.2586, 0.5], ["Tc", "4i", 0.3638, 0, 0.8274], ["O", "4i", 0.0953, 0, 0.7198], ["O", "4i", 0.3249, 0, 0.5261], ["O", "4i", 0.3532, 0, 0.0928], ["O", "8j", 0.1287, 0.2665, 0.2112]], "relaxed_in": "r²SCAN", "starting_structure": "a guess, made by putting other elements into another crystal's structure, and relaxing or resizing it with learned potentials"}, "values": {"is_altermagnet": false, "largest_spin_moment_within_a_sphere_μB": 0.21}, "ground_state": {"method": "r²SCAN", "program": "dft", "energy_above_hull_meV_per_atom": 3, "magnetic_order": "antiferromagnetic"}, "notes_on_the_results": {"notes": ["In the calculated order, spins are parallel out to 2.50 Å, and opposed in half of the Tc–Tc pairs at 5.31 Å and in half at 5.54 Å. The real crystal's pattern can be another.", "It isn't an altermagnet, since a translation takes one spin's atoms to the other's, which makes the two spins' bands the same at every k-point. None of the orders that were searched is one.", "The remaining notes are on the crystal's structure and ground state.", "In r²SCAN, a gap as narrow as this crystal's is often half the real one, or less."]}}